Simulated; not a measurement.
{"formula": "TlP3O9", "space_group": "Cc", "property": "band gap", "method": {"name": "HSE06, without phonons or spin–orbit coupling, but for the values that name the coupling", "program": "dft", "known_error": "In our tests on crystals other than halides to which it gave 4 to 6 eV, HSE06 missed 14 measured band gaps by 0.4 eV on average, nearly always too narrow, and 28 edges of absorption by as much, either way."}, "notes": ["The change that spin–orbit coupling makes to the gap is from HSE06 made self-consistent with it."], "values": {"band_gap_eV": 4.8, "gap_type": "direct", "valence_top_at": "Γ", "conduction_bottom_at": "Γ", "least_direct_gap_eV": 4.8, "band_gap_with_spin_orbit_eV": 4.8, "least_direct_gap_with_spin_orbit_eV": 4.8}, "structure": {"cell": {"a": 13.794, "b": 6.709, "c": 9.791, "beta": 128.6}, "sites": [["Tl", "4a", 0, 0.233, 0], ["P", "4a", 0.1452, 0.4171, 0.8264], ["P", "4a", 0.2529, 0.0808, 0.7701], ["P", "4a", 0.351, 0.3949, 0.6677], ["O", "4a", 0.0479, 0.3385, 0.8343], ["O", "4a", 0.1012, 0.4982, 0.155], ["O", "4a", 0.1266, 0.0325, 0.605], ["O", "4a", 0.2268, 0.4183, 0.4721], ["O", "4a", 0.2445, 0.2479, 0.8797], ["O", "4a", 0.3304, 0.184, 0.7189], ["O", "4a", 0.3299, 0.0817, 0.3954], ["O", "4a", 0.3529, 0.4462, 0.2764], ["O", "4a", 0.4622, 0.3803, 0.6757]], "relaxed_in": "r²SCAN", "starting_structure": "a guess, made by putting other elements into another crystal's structure, and relaxing or resizing it with learned potentials"}, "ground_state": {"method": "r²SCAN", "program": "dft", "energy_above_hull_meV_per_atom": 0, "band_gap_eV": 3.61, "band_gap_with_spin_orbit_eV": 3.62, "magnetic_order": "none"}, "run_times": {"this_property": ["HSE06 single point with band energies (26 atoms, 18 k-points, bands at 6 k-points): 43 s on 16 vCPUs (Intel Xeon).", "HSE06 single point (26 atoms, 16 k-points): 14 s on 16 vCPUs (Intel Xeon).", "HSE06+SOC single point (26 atoms, 16 k-points): 2.1 min on 16 vCPUs (Intel Xeon).", "Together these used 49 vCPU-minutes."]}}